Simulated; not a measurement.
{"material": "P4₂/mnm IrO₂(110) on Fm-3m MgO(100)", "family": "metals on semiconductors and insulators", "design": {"substrate": "MgO", "film": "IrO2", "fit": 1}, "method": "One abrupt interface between two stoichiometric slabs in vacuum, at 0 K, with the film strained to the substrate. Indices are on the axes of each space group's standard setting. Each crystal was relaxed beforehand in r²SCAN+rVV10 in VASP. The learned potential PET-MAD ranked its faces and endings, and with D3 chose the arrangement, and but for magnetic metals and some other magnets set the film's thinning and inner displacements and each slab's far face, which DFT holds as they are. r²SCAN+rVV10 in our DFT code (PAW, 480 eV, dipole correction) relaxed up to 6 Å on each side of the interface, and the same atoms of each slab alone, for up to three pairs of endings. The values are those of the pair with the highest work of separation less the cost of its two cuts, which is the potential's less what the bare slabs gain in DFT. Band edges are those of the unstrained bulk crystals in HSE06, plus any spin–orbit shift from r²SCAN in VASP, lined up by the atoms' potentials in each slab's middle, and followed to the interface along any field there.", "check_against_measurements": {"summary": "The barriers were compared with published measurements on 249 pairs, whatever face was measured and with a pair's two barriers related by its measured gap, and were 0.45 eV off for electrons and 0.53 for holes (root mean square), with the largest misses on wide gaps. Their differences between two substrates under one metal beat predicting none, though for electrons only narrowly without the gaps of over 5 eV, but those between two metals on one substrate didn't: they were 0.44 eV off against 0.38, though 70% of those measured at 0.2 eV or more had the right sign. The works were compared with those of 62 pairs, mostly from liquid drops on ceramics or glass and then raised by 28% (the median by which the solid metals' calculated surface energies exceed their liquids' measured surface tensions), and were 0.76 J/m² too high on average, most of all on nitrides, SiC and diamond, and their differences were worse than predicting none (1.04 against 0.54 J/m²). The dipole is unchecked. Where two metals' barriers were calculated to differ by 0.65 eV or more, the measured difference was typically a third of that, so a ranking of metals is the calculation's, and may not hold in real contacts. The 25 electron barriers that were calculated at 0.6 eV or less, with 1.5 eV or more for holes, were 0.5 eV too low on average. About a fifth of the library was added after this comparison: most of its magnets, ordered alloys and semimetals, every crystal of over 24 atoms, and those with Pr, Nd or a noble gas. Eleven electron barriers with those metals, seven of them Cr's, were then 0.77 eV off, or 0.43 without Cr on BN, which was 2.2 eV too low. Three more were stopped unfinished.", "properties": {"electron barrier": {"bar": "missed, with an error in a change of substrate of 0.63 eV, against a bar of 0.40 and 1.31 for predicting no change", "least_change_taken_as_resolved": "0.65 eV"}, "hole barrier": {"bar": "missed, with an error in a change of substrate of 0.80 eV, against a bar of 0.40 and 1.71 for predicting no change", "least_change_taken_as_resolved": "0.8 eV"}}, "failed": {"a barrier's change between two metals on one substrate": "an error of 0.44 eV, against a bar of 0.40 and 0.38 for predicting no change", "work of separation": "an error in a change of 1.04 J/m², against a bar of 0.45 and 0.54 for predicting no change"}}, "known_limit": "Against measurements of liquid metals on crystals with a gap, this method's works of separation did worse than predicting no change. They are those of ideal, clean faces, and can be many times the measured ones, above all on diamond, SiC and nitrides. Our DFT code often warns that a k-mesh, which is shifted off Γ, lacks the crystal's symmetry. For 107 bulk crystals with that warning, the HSE06 gaps were within 0.1 eV of VASP's. Its effect on the slabs is untested.", "warnings": ["Nothing tests how far the two crystals would react in time, or whether this interface could be grown. Other faces, endings or oxygen contents can give very different values."], "substrate": {"formula": "MgO", "space_group": "Fm-3m", "lattice_lengths_A": [4.185, 4.185, 4.185], "face": "(100)", "cells_in_the_ending": 1, "outer_planes_before_relaxing": "MgO, MgO at 2.1 Å", "on_the_relaxed_bare_face": "each element's outermost atom lies at a depth of 0.0 Å for O and 0.0 Å for Mg", "hse06_gap_eV": 6.69, "r2scan_rvv10_gap_without_spin_orbit_coupling_eV": 5.78, "spin_orbit_coupling_included": false, "bare_ionisation_energy_eV": 6.3, "bare_electron_affinity_eV": -0.39}, "film": {"formula": "IrO2", "space_group": "P4_2/mnm", "lattice_lengths_A": [4.47, 4.47, 3.159], "face": "(110)", "cells_in_the_ending": 1, "outer_planes_before_relaxing": "O, Ir₂O₂ at 1.2 Å, O at 2.4 Å", "on_the_relaxed_bare_face": "each element's outermost atom lies at a depth of 0.0 Å for O and 1.2 Å for Ir", "note": "The lattice lengths are the unstrained crystal's, and the bare levels the strained film's.", "bare_work_function_eV": 6.01}, "fit": "4 cells of IrO₂(110) on 9 of MgO(100), with [1-1-2] along [011], in 78.8 Å² and 258 atoms; the film is strained by −0.6% and −0.7% in the plane and +0.4% along its normal", "values": {"electron_barrier_eV": 4.48, "hole_barrier_eV": 2.21, "work_of_separation_J_per_m2": 1.02, "shortest_distance_across_A": 2.04, "interface_dipole_eV": 1.92}, "standard_errors": {}, "definitions": {"electron_barrier_eV": "The substrate's conduction edge less the Fermi level.", "hole_barrier_eV": "The Fermi level less the substrate's valence edge.", "work_of_separation_J_per_m2": "The energy to part the interface into two relaxed slabs, with the film still strained.", "shortest_distance_across_A": "The shortest distance between an atom of the substrate and one of the film.", "interface_dipole_eV": "How far joining raises the film's levels against the substrate's, from where a common vacuum level puts them."}, "search": ["the learned potential PET-MAD, with D3's dispersion, relaxed 32 placings, and has a work of separation of 1.10 J/m² for this one", "MgO ends, before relaxing and in one cell of its face, in MgO, MgO at 2.1 Å", "IrO₂ ends, before relaxing and in one cell of its face, in O, Ir₂O₂ at 1.2 Å, O at 2.4 Å"], "other_endings": [], "bonding": "shortest distance across 2.04 Å (O–Mg, the film's atom first); contacts within 1.17 times their covalent radii and 0.7 Å of both atoms' shortest: O–Mg 5.1 per nm² at 2.04–2.06 Å, Ir–O 2.5 per nm² at 2.14 Å, Ir–Mg 2.5 per nm² at 3.28–3.29 Å", "structure": {"cell_A": [[8.877, 0.0, 0.0], [0.0, 8.877, 0.0], [0.0, 0.0, 44.8]], "symbols": "Mg O Mg O Mg O Mg O Mg O Mg O Mg O Mg O Mg O Mg O Mg O Mg O Mg O Mg O Mg O Mg O Mg O Mg O Mg O Mg O Mg O Mg O Mg O Mg O Mg O Mg O Mg O Mg O Mg O Mg O Mg O Mg O Mg O Mg O Mg O Mg O Mg O Mg O Mg O Mg O Mg O Mg O Mg O Mg O Mg O Mg O Mg O Mg O Mg O Mg O Mg O Mg O Mg O Mg O Mg O Mg O Mg O Mg O Mg O Mg O Mg O Mg O Mg O Mg O Mg O Mg O Mg O Mg O Mg O Mg O Mg O Mg O Mg O Mg O Mg O Mg O Mg O Mg O Mg O Mg O Mg O O Ir Ir O O O O Ir Ir O O O O Ir Ir O O O O Ir Ir O O O O Ir Ir O O O O Ir Ir O O O O Ir Ir O O O O Ir Ir O O O O Ir Ir O O O O Ir Ir O O O O Ir Ir O O O O Ir Ir O O O O Ir Ir O O O O Ir Ir O O O O Ir Ir O O O O Ir Ir O O O", "substrate_atoms": 162, "positions_from_the_learned_potential_A": [[8.87, 8.88, 7.07], [1.48, 1.48, 7.05], [1.48, 1.48, 9.16], [8.87, 8.88, 9.17], [2.96, 2.96, 11.25], [1.48, 1.48, 11.27], [1.48, 1.48, 13.35], [0.0, 2.96, 13.35], [0.0, 0.0, 15.44], [1.48, 1.48, 15.44], [1.48, 1.48, 17.53], [2.96, 0.0, 17.53], [8.88, 8.87, 19.66], [1.48, 1.48, 19.6], [1.46, 1.47, 21.75], [0.0, 8.86, 21.7], [8.8, 0.01, 24.0], [1.51, 1.4, 23.72], [8.87, 2.96, 7.07], [1.48, 4.44, 7.05], [1.48, 4.44, 9.16], [8.87, 2.96, 9.17], [2.96, 5.92, 11.25], [1.48, 4.44, 11.27], [1.48, 4.44, 13.35], [0.0, 5.92, 13.35], [0.0, 2.96, 15.44], [1.48, 4.44, 15.44], [1.48, 4.44, 17.53], [2.96, 2.96, 17.53], [0.01, 2.95, 19.64], [1.48, 4.44, 19.6], [1.48, 4.43, 21.76], [8.86, 2.99, 21.69], [0.11, 2.92, 24.06], [1.47, 4.42, 23.74], [8.87, 5.92, 7.07], [1.48, 7.4, 7.05], [1.48, 7.4, 9.16], [8.87, 5.92, 9.17], [2.96, 8.88, 11.25], [1.48, 7.4, 11.27], [1.48, 7.4, 13.35], [0.0, 8.88, 13.35], [0.0, 5.92, 15.44], [1.48, 7.4, 15.44], [1.48, 7.4, 17.53], [2.96, 5.92, 17.53], [0.01, 5.93, 19.65], [1.47, 7.39, 19.61], [1.46, 7.38, 21.79], [8.86, 5.89, 21.74], [0.01, 5.92, 23.93], [1.44, 7.36, 24.05], [2.96, 8.88, 7.07], [4.44, 1.48, 7.05], [4.44, 1.48, 9.16], [2.96, 8.88, 9.17], [5.92, 2.96, 11.25], [4.44, 1.48, 11.27], [4.44, 1.48, 13.35], [2.96, 2.96, 13.35], [2.96, 0.0, 15.44], [4.44, 1.48, 15.44], [4.44, 1.48, 17.53], [5.92, 8.88, 17.53], [2.95, 8.87, 19.66], [4.44, 1.48, 19.61], [4.44, 1.48, 21.77], [2.95, 8.86, 21.7], [2.94, 8.85, 23.81], [4.45, 1.49, 23.87], [2.96, 2.96, 7.07], [4.44, 4.44, 7.05], [4.44, 4.44, 9.16], [2.96, 2.96, 9.17], [5.92, 5.92, 11.25], [4.44, 4.44, 11.27], [4.44, 4.44, 13.35], [2.96, 5.92, 13.35], [2.96, 2.96, 15.44], [4.44, 4.44, 15.44], [4.44, 4.44, 17.53], [5.92, 2.96, 17.53], [2.96, 2.96, 19.66], [4.44, 4.44, 19.6], [4.46, 4.46, 21.76], [2.98, 2.95, 21.7], [2.96, 2.97, 23.88], [4.57, 4.43, 23.74], [2.96, 5.92, 7.07], [4.44, 7.4, 7.05], [4.44, 7.4, 9.16], [2.96, 5.92, 9.17], [5.92, 8.88, 11.25], [4.44, 7.4, 11.27], [4.44, 7.4, 13.35], [2.96, 8.88, 13.35], [2.96, 5.92, 15.44], [4.44, 7.4, 15.44], [4.44, 7.4, 17.53], [5.92, 5.92, 17.53], [2.95, 5.92, 19.66], [4.44, 7.4, 19.6], [4.43, 7.38, 21.75], [2.94, 5.92, 21.7], [2.97, 5.83, 24.0], [4.36, 7.43, 23.73], [5.92, 8.88, 7.07], [7.4, 1.48, 7.05], [7.4, 1.48, 9.16], [5.92, 8.88, 9.17], [8.88, 2.96, 11.25], [7.4, 1.48, 11.27], [7.4, 1.48, 13.35], [5.92, 2.96, 13.35], [5.92, 0.0, 15.44], [7.4, 1.48, 15.44], [7.4, 1.48, 17.53], [8.88, 0.0, 17.53], [5.92, 0.0, 19.66], [7.4, 1.48, 19.6], [7.42, 1.5, 21.76], [5.91, 0.02, 21.7], [5.93, 0.0, 23.88], [7.39, 1.61, 23.74], [5.92, 2.96, 7.07], [7.4, 4.44, 7.05], [7.4, 4.44, 9.16], [5.92, 2.96, 9.17], [8.88, 5.92, 11.25], [7.4, 4.44, 11.27], [7.4, 4.44, 13.35], [5.92, 5.92, 13.35], [5.92, 2.96, 15.44], [7.4, 4.44, 15.44], [7.4, 4.44, 17.53], [8.88, 2.96, 17.53], [5.91, 2.95, 19.64], [7.4, 4.44, 19.57], [7.41, 4.45, 21.6], [5.96, 3.0, 21.71], [5.93, 2.97, 23.87], [7.51, 4.54, 24.68], [5.92, 5.92, 7.07], [7.4, 7.4, 7.05], [7.4, 7.4, 9.16], [5.92, 5.92, 9.17], [8.88, 8.88, 11.25], [7.4, 7.4, 11.27], [7.4, 7.4, 13.35], [5.92, 8.88, 13.35], [5.92, 5.92, 15.44], [7.4, 7.4, 15.44], [7.4, 7.4, 17.53], [8.88, 5.92, 17.53], [5.91, 5.93, 19.64], [7.4, 7.4, 19.6], [7.39, 7.4, 21.76], [5.96, 5.9, 21.69], [5.88, 6.03, 24.06], [7.38, 7.38, 23.74], [5.46, 2.54, 37.75], [7.69, 0.31, 36.51], [4.36, 1.42, 36.59], [5.73, 0.04, 36.64], [7.42, 7.23, 36.62], [5.48, 2.52, 35.34], [7.71, 0.28, 34.59], [5.49, 2.51, 33.39], [6.6, 8.06, 33.38], [7.96, 6.69, 33.39], [5.23, 0.55, 33.4], [7.7, 0.29, 32.16], [5.49, 2.51, 31.42], [7.71, 0.29, 30.21], [4.38, 1.4, 30.2], [5.75, 0.03, 30.2], [7.44, 7.2, 30.19], [5.49, 2.5, 28.98], [7.72, 0.27, 28.27], [5.46, 2.49, 27.04], [6.63, 8.02, 27.03], [7.98, 6.66, 26.89], [5.24, 0.54, 26.94], [7.83, 0.19, 25.85], [3.24, 0.32, 37.75], [5.47, 6.97, 36.51], [2.14, 8.08, 36.59], [3.51, 6.7, 36.64], [5.21, 5.01, 36.62], [3.26, 0.3, 35.34], [5.49, 6.94, 34.59], [3.27, 0.29, 33.39], [4.38, 5.84, 33.38], [5.74, 4.47, 33.39], [3.01, 7.2, 33.4], [5.48, 6.95, 32.16], [3.27, 0.29, 31.42], [5.49, 6.95, 30.21], [2.15, 8.05, 30.19], [3.52, 6.69, 30.2], [5.23, 4.99, 30.19], [3.27, 0.29, 28.99], [5.5, 6.95, 28.27], [3.28, 0.31, 27.04], [4.37, 5.84, 27.06], [5.71, 4.44, 26.95], [3.03, 7.24, 26.99], [5.58, 6.84, 25.88], [1.02, 6.98, 37.75], [3.25, 4.75, 36.51], [8.8, 5.86, 36.59], [1.3, 4.48, 36.64], [2.99, 2.79, 36.62], [1.04, 6.96, 35.34], [3.28, 4.72, 34.59], [1.05, 6.95, 33.39], [2.16, 3.62, 33.38], [3.52, 2.25, 33.39], [0.79, 4.98, 33.4], [3.26, 4.73, 32.16], [1.05, 6.95, 31.42], [3.27, 4.73, 30.21], [8.81, 5.83, 30.16], [1.3, 4.47, 30.19], [3.01, 2.77, 30.2], [1.04, 6.94, 28.95], [3.24, 4.74, 28.27], [1.06, 6.97, 27.0], [2.11, 3.66, 27.03], [3.5, 2.27, 26.92], [0.75, 5.01, 26.9], [3.16, 4.86, 25.85], [7.68, 4.76, 37.75], [1.03, 2.53, 36.51], [6.58, 3.64, 36.59], [7.95, 2.26, 36.64], [0.77, 0.57, 36.62], [7.7, 4.74, 35.34], [1.06, 2.5, 34.59], [7.71, 4.73, 33.39], [8.81, 1.4, 33.38], [1.3, 0.03, 33.39], [7.45, 2.77, 33.4], [1.05, 2.51, 32.16], [7.71, 4.73, 31.42], [1.05, 2.51, 30.21], [6.61, 3.63, 30.17], [7.97, 2.25, 30.19], [0.79, 0.55, 30.2], [7.7, 4.73, 28.89], [1.04, 2.53, 28.27], [7.66, 4.7, 26.85], [8.81, 1.4, 27.06], [1.33, 0.06, 26.98], [7.41, 2.74, 26.96], [0.93, 2.61, 25.88]], "relaxed_positions_A": [[8.87, 8.88, 7.07], [1.48, 1.48, 7.05], [1.48, 1.48, 9.16], [8.87, 8.88, 9.17], [2.96, 2.96, 11.25], [1.48, 1.48, 11.27], [1.48, 1.48, 13.35], [0.0, 2.96, 13.35], [0.0, 0.0, 15.44], [1.48, 1.48, 15.44], [1.48, 1.48, 17.53], [2.96, 0.0, 17.53], [8.86, 8.88, 19.64], [1.48, 1.48, 19.64], [1.46, 1.46, 21.77], [0.02, 8.83, 21.75], [8.77, 0.01, 24.08], [1.5, 1.33, 23.78], [8.87, 2.96, 7.07], [1.48, 4.44, 7.05], [1.48, 4.44, 9.16], [8.87, 2.96, 9.17], [2.96, 5.92, 11.25], [1.48, 4.44, 11.27], [1.48, 4.44, 13.35], [0.0, 5.92, 13.35], [0.0, 2.96, 15.44], [1.48, 4.44, 15.44], [1.48, 4.44, 17.53], [2.96, 2.96, 17.53], [0.01, 2.95, 19.64], [1.48, 4.44, 19.64], [1.48, 4.43, 21.78], [8.86, 2.99, 21.75], [0.11, 2.9, 24.05], [1.47, 4.42, 23.79], [8.87, 5.92, 7.07], [1.48, 7.4, 7.05], [1.48, 7.4, 9.16], [8.87, 5.92, 9.17], [2.96, 8.88, 11.25], [1.48, 7.4, 11.27], [1.48, 7.4, 13.35], [0.0, 8.88, 13.35], [0.0, 5.92, 15.44], [1.48, 7.4, 15.44], [1.48, 7.4, 17.53], [2.96, 5.92, 17.53], [-0.0, 5.92, 19.61], [1.47, 7.39, 19.61], [1.46, 7.38, 21.61], [8.87, 5.91, 21.81], [-0.02, 5.89, 24.0], [1.31, 7.23, 24.77], [2.96, 8.88, 7.07], [4.44, 1.48, 7.05], [4.44, 1.48, 9.16], [2.96, 8.88, 9.17], [5.92, 2.96, 11.25], [4.44, 1.48, 11.27], [4.44, 1.48, 13.35], [2.96, 2.96, 13.35], [2.96, 0.0, 15.44], [4.44, 1.48, 15.44], [4.44, 1.48, 17.53], [5.92, 8.88, 17.53], [2.97, 8.88, 19.63], [4.44, 1.48, 19.64], [4.45, 1.49, 21.75], [2.93, 8.85, 21.74], [2.99, 8.91, 23.82], [4.45, 1.49, 23.96], [2.96, 2.96, 7.07], [4.44, 4.44, 7.05], [4.44, 4.44, 9.16], [2.96, 2.96, 9.17], [5.92, 5.92, 11.25], [4.44, 4.44, 11.27], [4.44, 4.44, 13.35], [2.96, 5.92, 13.35], [2.96, 2.96, 15.44], [4.44, 4.44, 15.44], [4.44, 4.44, 17.53], [5.92, 2.96, 17.53], [2.96, 2.96, 19.66], [4.44, 4.44, 19.64], [4.45, 4.46, 21.77], [2.98, 2.94, 21.75], [2.97, 2.97, 23.89], [4.56, 4.43, 23.77], [2.96, 5.92, 7.07], [4.44, 7.4, 7.05], [4.44, 7.4, 9.16], [2.96, 5.92, 9.17], [5.92, 8.88, 11.25], [4.44, 7.4, 11.27], [4.44, 7.4, 13.35], [2.96, 8.88, 13.35], [2.96, 5.92, 15.44], [4.44, 7.4, 15.44], [4.44, 7.4, 17.53], [5.92, 5.92, 17.53], [2.96, 5.9, 19.64], [4.44, 7.4, 19.64], [4.42, 7.38, 21.77], [2.91, 5.94, 21.75], [2.97, 5.81, 24.08], [4.3, 7.42, 23.78], [5.92, 8.88, 7.07], [7.4, 1.48, 7.05], [7.4, 1.48, 9.16], [5.92, 8.88, 9.17], [8.88, 2.96, 11.25], [7.4, 1.48, 11.27], [7.4, 1.48, 13.35], [5.92, 2.96, 13.35], [5.92, 0.0, 15.44], [7.4, 1.48, 15.44], [7.4, 1.48, 17.53], [8.88, 0.0, 17.53], [5.92, -0.0, 19.66], [7.4, 1.48, 19.64], [7.42, 1.49, 21.77], [5.9, 0.02, 21.75], [5.93, 0.01, 23.89], [7.39, 1.6, 23.77], [5.92, 2.96, 7.07], [7.4, 4.44, 7.05], [7.4, 4.44, 9.16], [5.92, 2.96, 9.17], [8.88, 5.92, 11.25], [7.4, 4.44, 11.27], [7.4, 4.44, 13.35], [5.92, 5.92, 13.35], [5.92, 2.96, 15.44], [7.4, 4.44, 15.44], [7.4, 4.44, 17.53], [8.88, 2.96, 17.53], [5.91, 2.95, 19.63], [7.4, 4.44, 19.61], [7.41, 4.45, 21.6], [5.95, 2.99, 21.74], [5.93, 2.97, 23.85], [7.5, 4.54, 24.75], [5.92, 5.92, 7.07], [7.4, 7.4, 7.05], [7.4, 7.4, 9.16], [5.92, 5.92, 9.17], [8.88, 8.88, 11.25], [7.4, 7.4, 11.27], [7.4, 7.4, 13.35], [5.92, 8.88, 13.35], [5.92, 5.92, 15.44], [7.4, 7.4, 15.44], [7.4, 7.4, 17.53], [8.88, 5.92, 17.53], [5.91, 5.93, 19.64], [7.4, 7.39, 19.64], [7.39, 7.4, 21.78], [5.95, 5.9, 21.75], [5.86, 6.03, 24.05], [7.38, 7.39, 23.78], [5.46, 2.56, 37.75], [7.69, 0.32, 36.51], [4.37, 1.44, 36.6], [5.74, 0.06, 36.64], [7.43, 7.25, 36.63], [5.48, 2.54, 35.34], [7.72, 0.3, 34.59], [5.49, 2.53, 33.39], [6.6, 8.07, 33.39], [7.97, 6.71, 33.39], [5.23, 0.56, 33.4], [7.71, 0.31, 32.16], [5.49, 2.52, 31.42], [7.71, 0.3, 30.21], [4.38, 1.42, 30.21], [5.75, 0.05, 30.2], [7.45, 7.22, 30.21], [5.5, 2.53, 29.0], [7.72, 0.29, 28.28], [5.47, 2.5, 27.07], [6.64, 8.03, 27.06], [8.0, 6.69, 26.89], [5.25, 0.54, 27.02], [7.8, 0.23, 25.89], [3.25, 0.34, 37.75], [5.47, 6.98, 36.51], [2.15, 8.09, 36.6], [3.52, 6.72, 36.64], [5.21, 5.03, 36.63], [3.26, 0.32, 35.34], [5.5, 6.96, 34.59], [3.27, 0.31, 33.39], [4.38, 5.85, 33.39], [5.75, 4.49, 33.39], [3.02, 7.22, 33.4], [5.49, 6.97, 32.16], [3.27, 0.3, 31.42], [5.49, 6.96, 30.21], [2.15, 8.06, 30.19], [3.53, 6.7, 30.2], [5.23, 5.01, 30.2], [3.27, 0.3, 29.0], [5.51, 6.95, 28.28], [3.28, 0.32, 27.08], [4.38, 5.85, 27.08], [5.72, 4.46, 26.99], [3.05, 7.25, 27.0], [5.58, 6.85, 25.9], [1.03, 6.99, 37.75], [3.25, 4.76, 36.51], [8.8, 5.87, 36.6], [1.3, 4.5, 36.64], [2.99, 2.81, 36.63], [1.04, 6.98, 35.34], [3.28, 4.74, 34.59], [1.05, 6.96, 33.39], [2.16, 3.63, 33.39], [3.53, 2.27, 33.39], [0.8, 5.0, 33.4], [3.27, 4.75, 32.16], [1.05, 6.96, 31.42], [3.27, 4.74, 30.21], [8.82, 5.85, 30.17], [1.31, 4.49, 30.21], [3.01, 2.78, 30.2], [1.04, 6.95, 28.92], [3.26, 4.75, 28.28], [1.08, 7.0, 26.88], [2.12, 3.67, 27.06], [3.5, 2.29, 27.02], [0.77, 5.03, 26.89], [3.19, 4.84, 25.89], [7.68, 4.77, 37.75], [1.04, 2.54, 36.51], [6.59, 3.65, 36.6], [7.96, 2.28, 36.64], [0.77, 0.59, 36.63], [7.7, 4.76, 35.34], [1.06, 2.52, 34.59], [7.71, 4.75, 33.39], [8.82, 1.42, 33.39], [1.31, 0.05, 33.39], [7.45, 2.78, 33.4], [1.05, 2.53, 32.16], [7.71, 4.74, 31.42], [1.05, 2.53, 30.21], [6.61, 3.65, 30.18], [7.97, 2.27, 30.2], [0.79, 0.56, 30.2], [7.72, 4.75, 28.91], [1.04, 2.54, 28.28], [7.68, 4.72, 26.87], [8.81, 1.42, 27.08], [1.33, 0.08, 27.0], [7.42, 2.76, 26.99], [0.94, 2.62, 25.9]], "largest_force_eV_per_A": 0.191}, "run_times": ["structure search with the learned potential PET-MAD and D3 (258 atoms): 390 s on 16 vCPUs (Intel Xeon).", "r²SCAN+rVV10 potentials and edges of a bulk crystal in our DFT code (2 atoms): 6 s on 16 vCPUs (Intel Xeon).", "HSE06 band edges of a bulk crystal in our DFT code (2 atoms): 4 s on 16 vCPUs (AMD EPYC).", "r²SCAN+rVV10 relaxation of a slab in our DFT code, 3 runs (96 to 258 atoms): 69 to 1,127 s each on 16 vCPUs (AMD EPYC, Intel Xeon).", "r²SCAN+rVV10 single point of a slab in our DFT code (258 atoms): 317 s on 60 vCPUs (AMD EPYC).", "r²SCAN+rVV10 single point of a slab in our DFT code, 2 runs (96 to 162 atoms): 56 to 74 s each on 16 vCPUs (AMD EPYC)."]}